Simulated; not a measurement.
{"series": "O replaced by 2 Cl (3/2 for each (1×1) cell), on bare (001) faces of the class: oxide", "what_changes": "the material, and with it the slab's cell and thickness", "about": "These values are gathered from the members' own records, and the series may have further members that aren't given here. A pair of members is compared in the methods that have both. The methods disagree on it if two put it in opposite orders, each by more than any stated margin, and it's otherwise too close to tell if one is within that margin. Signs are counted likewise. A percentage is null where the mean size is within the margin. Agreement between methods doesn't show that they're right.", "quantities": [{"quantity": "the mean energy of O(surface) + 2 HCl(g) → 2 Cl(surface) + H₂O(g), in eV", "methods_and_checks": [{"for": ["a rearranged form of bare monoclinic HfO₂(001), at 5.7 per nm²", "a rearranged form of bare monoclinic ZrO₂(001), at 5.6 per nm²"], "about": "r²SCAN+rVV10, on the lowest structures that a search on learned potentials and DFT's relaxations found. A mean or a change counts from the starting surface. RPBE, rev-vdW-DF2 and HSE06 are single points on the r²SCAN+rVV10 structures and lattice, and of those only rev-vdW-DF2 has dispersion. The cell keeps the untreated lattice, so a modified layer can be strained. Energies have no zero-point, thermal or spin–orbit terms, and none is a barrier. These values haven't been checked against measurements. The starting surface is a rearranged form, which a search with nothing added found below the surface as it was first made."}, {"for": ["bare monoclinic WO₃(001), at 2.8 per nm²"], "about": "r²SCAN+rVV10, on the lowest structures that a search on learned potentials and DFT's relaxations found. A mean or a change counts from the starting surface. RPBE, rev-vdW-DF2 and HSE06 are single points on the r²SCAN+rVV10 structures and lattice, and of those only rev-vdW-DF2 has dispersion. The cell keeps the untreated lattice, so a modified layer can be strained. Energies have no zero-point, thermal or spin–orbit terms, and none is a barrier. These values haven't been checked against measurements."}], "members": [{"member": "a rearranged form of bare monoclinic HfO₂(001), at 5.7 per nm²", "note": "Back bonds broken in the cell, besides those of the atoms that were exchanged: 7. Added atoms that lie beneath a neighbour: 1. Atoms other than H, N, O, S and halogens that lie over 1.2 Å from the starting places that they best match: 3 Hf (up to 3.9 Å; 2 lifted by over 1.5 Å, and at most 2.4). New bonds among the surface's own atoms: 4 Hf–O.", "r²SCAN+rVV10": -1.39, "RPBE": -0.72, "rev-vdW-DF2": -1.21, "HSE06": -1.15}, {"member": "a rearranged form of bare monoclinic ZrO₂(001), at 5.6 per nm²", "note": "Back bonds broken in the cell, besides those of the atoms that were exchanged: 5. Added atoms that lie beneath a neighbour: 4. Atoms other than H, N, O, S and halogens that lie over 1.2 Å from the starting places that they best match: 3 Zr (up to 3.9 Å; 2 lifted by over 1.5 Å, and at most 2.8). New bonds among the surface's own atoms: 4 Zr–O.", "r²SCAN+rVV10": -1.43, "RPBE": -0.69, "rev-vdW-DF2": -1.23, "HSE06": -1.15}, {"member": "bare monoclinic WO₃(001), at 2.8 per nm²", "note": "The added atoms lie on the surface, and break none of its back bonds.", "r²SCAN+rVV10": -0.64, "RPBE": 0.4, "rev-vdW-DF2": -0.5, "HSE06": -0.11}], "agreement": {"margin": 0.03, "all methods": {"on_each_member's_sign": {"agree": 2, "disagree": 1}, "on_each_pair's_order": {"agree": 2, "disagree": 0, "too_close_to_tell": 1}}, "RPBE against r²SCAN+rVV10": {"on_each_member's_sign": {"agree": 2, "disagree": 1}, "on_each_pair's_order": {"agree": 2, "disagree": 0, "too_close_to_tell": 1}, "mean_difference": 0.817, "mean_absolute_difference_as_percent_of_the_mean_size": 70.8, "mean_absolute_difference_in_changes_between_members_as_percent_of_their_mean_size": 46.8}, "rev-vdW-DF2 against r²SCAN+rVV10": {"on_each_member's_sign": {"agree": 3, "disagree": 0}, "on_each_pair's_order": {"agree": 2, "disagree": 0, "too_close_to_tell": 1}, "mean_difference": 0.173, "mean_absolute_difference_as_percent_of_the_mean_size": 15.0, "mean_absolute_difference_in_changes_between_members_as_percent_of_their_mean_size": 7.6}, "HSE06 against r²SCAN+rVV10": {"on_each_member's_sign": {"agree": 3, "disagree": 0}, "on_each_pair's_order": {"agree": 2, "disagree": 0, "too_close_to_tell": 1}, "mean_difference": 0.35, "mean_absolute_difference_as_percent_of_the_mean_size": 30.3, "mean_absolute_difference_in_changes_between_members_as_percent_of_their_mean_size": 36.7}}}, {"quantity": "the rise of the vacuum level over the slab's inside, in eV", "methods_and_checks": [{"for": ["a rearranged form of bare monoclinic HfO₂(001), at 5.7 per nm²", "a rearranged form of bare monoclinic ZrO₂(001), at 5.6 per nm²"], "about": "r²SCAN+rVV10, on the lowest structures that a search on learned potentials and DFT's relaxations found. A mean or a change counts from the starting surface. RPBE, rev-vdW-DF2 and HSE06 are single points on the r²SCAN+rVV10 structures and lattice, and of those only rev-vdW-DF2 has dispersion. The cell keeps the untreated lattice, so a modified layer can be strained. Energies have no zero-point, thermal or spin–orbit terms, and none is a barrier. These values haven't been checked against measurements. The starting surface is a rearranged form, which a search with nothing added found below the surface as it was first made. A rebuilt layer's shift of levels depends on the structure that its search ended in, which all the methods share. In 76 such layers a second search moved it by a mean 22% (0.24 eV) in r²SCAN+rVV10, and by up to 2 eV, with a change of sign. It moved 78 plain overlayers' shifts by a mean 4%, and seven of those by 0.05 to 0.5 eV."}, {"for": ["bare monoclinic WO₃(001), at 2.8 per nm²"], "about": "r²SCAN+rVV10, on the lowest structures that a search on learned potentials and DFT's relaxations found. A mean or a change counts from the starting surface. RPBE, rev-vdW-DF2 and HSE06 are single points on the r²SCAN+rVV10 structures and lattice, and of those only rev-vdW-DF2 has dispersion. The cell keeps the untreated lattice, so a modified layer can be strained. Energies have no zero-point, thermal or spin–orbit terms, and none is a barrier. These values haven't been checked against measurements."}], "members": [{"member": "a rearranged form of bare monoclinic HfO₂(001), at 5.7 per nm²", "r²SCAN+rVV10": 0.42, "RPBE": 0.5, "rev-vdW-DF2": 0.36, "HSE06": 0.4}, {"member": "a rearranged form of bare monoclinic ZrO₂(001), at 5.6 per nm²", "r²SCAN+rVV10": 0.84, "RPBE": 0.89, "rev-vdW-DF2": 0.75, "HSE06": 0.83}, {"member": "bare monoclinic WO₃(001), at 2.8 per nm²", "r²SCAN+rVV10": 0.4, "RPBE": 0.42, "rev-vdW-DF2": 0.31, "HSE06": 0.43}], "agreement": {"margin": 0.03, "all methods": {"on_each_member's_sign": {"agree": 3, "disagree": 0}, "on_each_pair's_order": {"agree": 2, "disagree": 0, "too_close_to_tell": 1}}, "RPBE against r²SCAN+rVV10": {"on_each_member's_sign": {"agree": 3, "disagree": 0}, "on_each_pair's_order": {"agree": 2, "disagree": 0, "too_close_to_tell": 1}, "mean_difference": 0.05, "mean_absolute_difference_as_percent_of_the_mean_size": 9.0, "mean_absolute_difference_in_changes_between_members_as_percent_of_their_mean_size": 13.6}, "rev-vdW-DF2 against r²SCAN+rVV10": {"on_each_member's_sign": {"agree": 3, "disagree": 0}, "on_each_pair's_order": {"agree": 2, "disagree": 0, "too_close_to_tell": 1}, "mean_difference": -0.08, "mean_absolute_difference_as_percent_of_the_mean_size": 14.5, "mean_absolute_difference_in_changes_between_members_as_percent_of_their_mean_size": 6.8}, "HSE06 against r²SCAN+rVV10": {"on_each_member's_sign": {"agree": 3, "disagree": 0}, "on_each_pair's_order": {"agree": 2, "disagree": 0, "too_close_to_tell": 1}, "mean_difference": 0.0, "mean_absolute_difference_as_percent_of_the_mean_size": 3.6, "mean_absolute_difference_in_changes_between_members_as_percent_of_their_mean_size": 11.4}}}]}